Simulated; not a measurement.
{"formula": "Cs2SrV2O7", "space_group": "C2/c", "property": "band gap", "method": {"name": "HSE06, without phonons or spin–orbit coupling, but for the values that name the coupling", "program": "dft"}, "notes": ["Coordinates of k are in the reciprocal axes of the conventional cell."], "values": {"band_gap_eV": 5.14, "gap_type": "indirect", "valence_top_at": "Γ", "conduction_bottom_at": "zone-boundary point k = (1, 0, 0)", "least_direct_gap_eV": 5.23, "least_direct_gap_at": "zone-boundary point k = (1, 0, 0)", "band_gap_with_spin_orbit_eV": 5.14}, "structure": {"cell": {"a": 10.845, "b": 6.197, "c": 14.414, "beta": 107.3}, "sites": [["Cs", "8f", 0.1514, 0.2212, 0.6667], ["Sr", "4c", 0.25, 0.25, 0], ["V", "8f", 0.0276, 0.2693, 0.3691], ["O", "4e", 0, 0.1499, 0.25], ["O", "8f", 0.1029, 0.4905, 0.8743], ["O", "8f", 0.1192, 0.304, 0.1143], ["O", "8f", 0.1179, 0.0896, 0.4471]], "relaxed_in": "r²SCAN", "starting_structure": "a guess, made by putting other elements into another crystal's structure, and relaxing or resizing it with learned potentials"}, "ground_state": {"method": "r²SCAN", "program": "dft", "energy_above_hull_meV_per_atom": 0, "band_gap_eV": 3.92, "magnetic_order": "none"}, "notes_on_the_results": {"notes": ["Spin–orbit coupling doesn't change the gap in r²SCAN on this structure, and so is taken not to change HSE06's."], "on_the_method": {"known_error": "In our tests on 35 oxides of early transition metals to which it gave over 4 eV, HSE06's gap was always wider than the measured one, mostly an edge of absorption, by 1.0 eV on average."}}, "run_times": {"this_property": ["HSE06 single point with band energies (24 atoms, 15 k-points, bands at 6 k-points): 75 s on 16 vCPUs (Intel Xeon).", "r²SCAN+SOC single point with band energies (24 atoms, 24 k-points, with a search for the band edges over many further k-points): 27 s on 16 vCPUs (Intel Xeon).", "Together these used 27 vCPU-minutes.", "Of these, the runs added for a study of the band edges with spin–orbit coupling (methods run: r²SCAN+SOC) used 7.2 vCPU-minutes.", "A calculation may also rest on runs that weren't added for it."]}}